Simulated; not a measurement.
{"formula": "In6SnTe10", "space_group": "C2", "property": "effective masses", "method": {"name": "r²SCAN+rVV10 without spin–orbit coupling or phonons, as the bare bands' conductivity masses, averaged over each edge's carriers at 300 K", "program": "The DFT code and BoltzTraP2 26.3.1", "known_error": "In our tests against HSE06 with spin–orbit coupling, r²SCAN's mean masses were 8% off for the electrons of 12 semiconductors and 13% off for the holes of nine, which were mostly too light."}, "notes": ["A carrier's mass is the harmonic mean over directions.", "The distance to the next band is the least at one k-point, among the states within 0.1 eV of the edge.", "Spin–orbit coupling on its heavy atoms can change the masses markedly.", "Coordinates of k are in the reciprocal axes of the conventional cell.", "The remaining notes are on the crystal's structure and ground state.", "Without spin–orbit coupling, a narrow gap in r²SCAN+rVV10 of a compound of Sb, Te, Hg or Tl can be too wide as well as too narrow.", "With spin–orbit coupling a gap in r²SCAN+rVV10 is usually too narrow, so it needn't be nearer the real one than the gap without."], "caution": "The crystal's structure or ground state is in some doubt; see the notes after the results.", "values": {"electron_mass_mₑ": 0.49, "electron_masses_by_direction_mₑ": {"along b": 0.31, "at 12° from [101]": 0.47, "at 23° from c": 1.3}, "electron_density_of_states_mass_mₑ": 1.3, "effective_density_of_conduction_states_at_300_K_per_cm3": 3.6e+19, "conduction_bottom_at": "near k = (0.04, 0.53, 0.27)", "distance_to_the_next_conduction_band_eV": 0.12, "hole_mass_mₑ": 1.3, "hole_masses_by_direction_mₑ": {"along b": 0.92, "at 7° from the normal to the ab plane": 1.1, "at 7° from a": 2.5}, "hole_density_of_states_mass_mₑ": 1.6, "effective_density_of_valence_states_at_300_K_per_cm3": 5.3e+19, "valence_top_at": "near k = (0, 0.4, 0)", "distance_to_the_next_valence_band_eV": 0.14}, "structure": {"cell": {"a": 15.254, "b": 15.056, "c": 10.654, "beta": 90.38}, "sites": [["In", "4c", 0.0378, 0, 0.3295], ["In", "4c", 0.0424, 0.5184, 0.8251], ["In", "4c", 0.1388, 0.206, 0.5749], ["In", "4c", 0.2115, 0.5865, 0.1216], ["In", "4c", 0.2182, 0.8675, 0.1582], ["In", "4c", 0.2476, 0.6368, 0.7472], ["Sn", "4c", 0.1369, 0.3524, 0.2506], ["Te", "2a", 0, 0.3882, 0], ["Te", "2b", 0, 0.316, 0.5], ["Te", "4c", 0.0578, 0.8257, 0.2593], ["Te", "4c", 0.084, 0.1301, 0.1574], ["Te", "4c", 0.1042, 0.5492, 0.3296], ["Te", "4c", 0.1163, 0.6748, 0.9303], ["Te", "4c", 0.132, 0.0202, 0.5651], ["Te", "4c", 0.1625, 0.222, 0.8382], ["Te", "4c", 0.1821, 0.47, 0.666], ["Te", "4c", 0.2029, 0.9237, 0.9066], ["Te", "4c", 0.2214, 0.7718, 0.5695]], "relaxed_in": "r²SCAN+rVV10", "starting_structure": "a guess, made by putting other elements into another crystal's structure, and relaxing or resizing it with learned potentials"}, "ground_state": {"method": "r²SCAN+rVV10", "program": "dft", "energy_above_hull_meV_per_atom": 0, "magnetic_order": "none"}, "notes_on_the_results": {"notes": ["The remaining notes are on the crystal's structure and ground state.", "The ground state's band edges weren't searched for again with spin–orbit coupling, so its gap with that may be too wide."]}, "run_times": {"this_property": ["r²SCAN+rVV10 single point with band energies, 6 runs (34 atoms, 12 k-points): from 22 s (bands at 17 k-points) to 10 min (bands at 268 k-points) on 16 vCPUs, summing to 34 min.", "BoltzTraP2, band interpolation and Boltzmann transport (34 atoms, 8 bands, 627 irreducible k-points): 9 s on 4 vCPUs (AMD EPYC).", "Together these used 9.0 vCPU-hours."]}}